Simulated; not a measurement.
{"material": "P6₃/mmc Pt₂B(0001) on Fm-3m CrN(100)", "family": "metals on semiconductors and insulators", "design": {"substrate": "CrN", "film": "Pt2B", "fit": 1}, "method": "One abrupt interface between two stoichiometric slabs in vacuum, at 0 K, with the film strained to the substrate. Indices are on the axes of each space group's standard setting. Each crystal was relaxed beforehand in r²SCAN+rVV10 in VASP. The learned potential PET-MAD ranked its faces and endings, and with D3 chose the arrangement, and but for magnetic metals and some other magnets set the film's thinning and inner displacements and each slab's far face, which DFT holds as they are. r²SCAN+rVV10 in our DFT code (PAW, 480 eV, dipole correction) relaxed up to 6 Å on each side of the interface, and the same atoms of each slab alone, for up to three pairs of endings. The values are those of the pair with the highest work of separation less the cost of its two cuts, which is the potential's less what the bare slabs gain in DFT. Band edges are those of the unstrained bulk crystals in HSE06, plus any spin–orbit shift from r²SCAN in VASP, lined up by the atoms' potentials in each slab's middle, and followed to the interface along any field there.", "check_against_measurements": {"summary": "The barriers were compared with published measurements on 249 pairs, whatever face was measured and with a pair's two barriers related by its measured gap, and were 0.45 eV off for electrons and 0.53 for holes (root mean square), with the largest misses on wide gaps. Their differences between two substrates under one metal beat predicting none, though for electrons only narrowly without the gaps of over 5 eV, but those between two metals on one substrate didn't: they were 0.44 eV off against 0.38, though 70% of those measured at 0.2 eV or more had the right sign. The works were compared with those of 62 pairs, mostly from liquid drops on ceramics or glass and then raised by 28% (the median by which the solid metals' calculated surface energies exceed their liquids' measured surface tensions), and were 0.76 J/m² too high on average, most of all on nitrides, SiC and diamond, and their differences were worse than predicting none (1.04 against 0.54 J/m²). The dipole is unchecked. Where two metals' barriers were calculated to differ by 0.65 eV or more, the measured difference was typically a third of that, so a ranking of metals is the calculation's, and may not hold in real contacts. The 25 electron barriers that were calculated at 0.6 eV or less, with 1.5 eV or more for holes, were 0.5 eV too low on average. About a fifth of the library was added after this comparison: most of its magnets, ordered alloys and semimetals, every crystal of over 24 atoms, and those with Pr, Nd or a noble gas. Eleven electron barriers with those metals, seven of them Cr's, were then 0.77 eV off, or 0.43 without Cr on BN, which was 2.2 eV too low. Three more were stopped unfinished.", "properties": {"electron barrier": {"bar": "missed, with an error in a change of substrate of 0.63 eV, against a bar of 0.40 and 1.31 for predicting no change", "least_change_taken_as_resolved": "0.65 eV"}, "hole barrier": {"bar": "missed, with an error in a change of substrate of 0.80 eV, against a bar of 0.40 and 1.71 for predicting no change", "least_change_taken_as_resolved": "0.8 eV"}}, "failed": {"a barrier's change between two metals on one substrate": "an error of 0.44 eV, against a bar of 0.40 and 0.38 for predicting no change", "work of separation": "an error in a change of 1.04 J/m², against a bar of 0.45 and 0.54 for predicting no change"}}, "known_limit": "Against measurements of liquid metals on crystals with a gap, this method's works of separation did worse than predicting no change. They are those of ideal, clean faces, and can be many times the measured ones, above all on diamond, SiC and nitrides. Our DFT code often warns that a k-mesh, which is shifted off Γ, lacks the crystal's symmetry. For 107 bulk crystals with that warning, the HSE06 gaps were within 0.1 eV of VASP's. Its effect on the slabs is untested.", "warnings": ["Real CrN has another antiferromagnetic order than this one.", "HSE06 can miss a magnet's gap by over 1 eV. It makes those of iron(III)'s and chromium(III)'s oxides too wide, and those of manganese(II)'s compounds too narrow.", "Nothing tests how far the two crystals would react in time, or whether this interface could be grown. Other faces, endings or oxygen contents can give very different values."], "caution": "Some of these results are doubtful; see the notes after them.", "substrate": {"formula": "CrN", "space_group": "Fm-3m", "lattice_lengths_A": [4.15, 4.15, 4.15], "face": "(100)", "cells_in_the_ending": 1, "outer_planes_before_relaxing": "Cr₂N₂, Cr₂N₂ at 2.1 Å", "on_the_relaxed_bare_face": "each element's outermost atom lies at a depth of 0.0 Å for N and 0.1 Å for Cr", "space_group_note": "The group is that without the spins. The cell was relaxed in a magnetic order of lower symmetry.", "hse06_gap_eV": 1.62, "r2scan_rvv10_gap_without_spin_orbit_coupling_eV": 0.29, "spin_orbit_coupling_included": false, "bare_ionisation_energy_eV": 4.9, "bare_electron_affinity_eV": 3.28}, "film": {"formula": "Pt2B", "space_group": "P6_3/mmc", "lattice_lengths_A": [2.923, 2.923, 10.326], "face": "(0001)", "cells_in_the_ending": 1, "outer_planes_before_relaxing": "Pt, B at 1.4 Å, Pt at 2.8 Å", "on_the_relaxed_bare_face": "each element's outermost atom lies at a depth of 0.0 Å for Pt and 1.3 Å for B", "note": "The lattice lengths are the unstrained crystal's, and the bare levels the strained film's.", "bare_work_function_eV": 5.45}, "fit": "7 cells of Pt₂B(0001) on 3 of CrN(100), with [11-20] along [011], in 51.6 Å² and 195 atoms; the film is strained by +4.7% and −4.8% in the plane and −0.1% along its normal", "values": {"electron_barrier_eV": 0.65, "hole_barrier_eV": 0.97, "work_of_separation_J_per_m2": 2.21, "shortest_distance_across_A": 2.15, "interface_dipole_eV": 1.52}, "standard_errors": {}, "definitions": {"electron_barrier_eV": "The substrate's conduction edge less the Fermi level.", "hole_barrier_eV": "The Fermi level less the substrate's valence edge.", "work_of_separation_J_per_m2": "The energy to part the interface into two relaxed slabs, with the film still strained.", "shortest_distance_across_A": "The shortest distance between an atom of the substrate and one of the film.", "interface_dipole_eV": "How far joining raises the film's levels against the substrate's, from where a common vacuum level puts them."}, "search": ["the learned potential PET-MAD, with D3's dispersion, relaxed 32 placings, and has a work of separation of 1.62 J/m² for this one", "CrN ends, before relaxing and in one cell of its face, in Cr₂N₂, Cr₂N₂ at 2.1 Å", "Pt₂B ends, before relaxing and in one cell of its face, in Pt, B at 1.4 Å, Pt at 2.8 Å", "the potential has no spin, and was given Al in place of Cr", "in the search, magnetic CrN kept its bulk's structure throughout"], "other_endings": [], "bonding": "shortest distance across 2.15 Å (Pt–N, the film's atom first); contacts within 1.17 times their covalent radii and 0.7 Å of both atoms' shortest: Pt–N 3.9 per nm² at 2.15–2.16 Å, Pt–Cr 11.6 per nm² at 2.63–2.97 Å", "magnetism": ["bulk CrN is antiferromagnetic, with 2.8 µB on Cr, which came lowest from 3 collinear starts in VASP's r²SCAN before it was relaxed, by 23 meV for each magnetic atom; longer and non-collinear orders weren't tried, and the real crystal's may differ", "in our DFT code's spheres, which differ from VASP's, its magnetic atoms nearest the interface have 2.3 to 2.4 µB on Cr, against 2.3 µB on Cr at the bare face; inside the slab they have 2.3 to 2.4 µB on Cr", "CrN's cells are counted as magnetic ones, and its slab's moments needn't cancel", "with spins started as in the bulk, the joined cell has 0.0 µB, and its parts 0.0"], "moments_of_the_structures_atoms_bohr_magnetons": [2.42, -0.0, -2.42, 0.0, 2.35, 0.04, -2.35, -0.04, 2.37, -0.0, -2.37, 0.0, 2.36, -0.0, -2.36, 0.0, 2.36, 0.0, -2.37, -0.0, 2.36, 0.0, -2.36, -0.0, 2.36, 0.0, -2.36, 0.0, 2.32, -0.0, -2.37, -0.0, 2.34, -0.01, -2.35, -0.01, 2.33, -0.02, -2.26, 0.01, 2.36, 0.01, -2.34, 0.01, 2.42, -0.0, -2.42, 0.0, 2.35, 0.04, -2.35, -0.04, 2.37, -0.0, -2.37, 0.0, 2.36, -0.0, -2.36, 0.0, 2.36, 0.0, -2.36, -0.0, 2.37, 0.0, -2.37, -0.0, 2.37, 0.0, -2.36, 0.0, 2.33, -0.0, -2.36, 0.0, 2.35, -0.01, -2.35, -0.01, 2.35, -0.01, -2.25, 0.02, 2.29, -0.0, -2.32, 0.04, 2.42, -0.0, -2.42, 0.0, 2.35, 0.04, -2.35, -0.04, 2.37, -0.0, -2.37, 0.0, 2.36, -0.0, -2.36, 0.0, 2.37, 0.0, -2.36, -0.0, 2.36, 0.0, -2.36, -0.0, 2.36, 0.0, -2.36, -0.0, 2.33, 0.0, -2.33, -0.0, 2.34, 0.01, -2.33, -0.01, 2.26, 0.0, -2.25, 0.0, 2.33, -0.0, -2.37, -0.01, 0.0, -0.0, -0.0, -0.0, 0.0, 0.0, -0.01, 0.0, -0.02, -0.0, -0.0, 0.0, 0.0, -0.0, -0.0, 0.01, -0.0, -0.0, -0.0, -0.0, 0.0, 0.0, 0.0, 0.0, -0.01, 0.01, -0.0, 0.0, 0.0, 0.0, -0.0, 0.0, -0.0, 0.01, -0.0, -0.0, 0.0, 0.0, 0.0, 0.0, -0.0, -0.0, 0.0, 0.0, 0.02, 0.0, 0.0, -0.0, -0.0, 0.0, -0.0, 0.0, 0.0, -0.01, -0.0, -0.0, 0.0, 0.0, 0.0, -0.0, 0.0, -0.01, 0.01], "structure": {"cell_A": [[2.985, 0.0, 0.0], [0.0, 17.296, 0.0], [0.0, 0.0, 50.4]], "symbols": "Cr N Cr N Cr N Cr N Cr N Cr N Cr N Cr N Cr N Cr N Cr N Cr N Cr N Cr N Cr N Cr N Cr N Cr N Cr N Cr N Cr N Cr N Cr N Cr N Cr N Cr N Cr N Cr N Cr N Cr N Cr N Cr N Cr N Cr N Cr N Cr N Cr N Cr N Cr N Cr N Cr N Cr N Cr N Cr N Cr N Cr N Cr N Cr N Cr N Cr N Cr N Cr N Cr N Cr N Cr N Cr N Cr N Cr N Cr N Cr N Cr N Cr N Cr N Cr N Cr N Cr N Pt B Pt Pt B Pt Pt B Pt Pt B Pt Pt B Pt Pt B Pt Pt B Pt Pt B Pt Pt B Pt Pt B Pt Pt B Pt Pt B Pt Pt B Pt Pt B Pt Pt B Pt Pt B Pt Pt B Pt Pt B Pt Pt B Pt Pt B Pt Pt B Pt", "substrate_atoms": 132, "positions_from_the_learned_potential_A": [[2.99, 1.84, 7.09], [1.49, 3.28, 7.09], [2.99, 4.72, 7.09], [1.49, 0.4, 7.09], [1.49, 3.38, 9.16], [2.99, 4.83, 9.16], [1.49, 0.5, 9.16], [2.99, 1.94, 9.16], [2.99, 4.93, 11.23], [1.49, 0.61, 11.23], [2.99, 2.05, 11.23], [1.49, 3.49, 11.23], [1.49, 0.71, 13.3], [2.99, 2.15, 13.3], [1.49, 3.59, 13.3], [2.99, 5.03, 13.3], [2.99, 2.26, 15.38], [1.49, 3.7, 15.38], [2.99, 5.14, 15.38], [1.49, 0.82, 15.38], [1.49, 3.8, 17.45], [2.99, 5.24, 17.45], [1.49, 0.92, 17.45], [2.99, 2.36, 17.45], [2.99, 5.35, 19.52], [1.49, 1.02, 19.52], [2.99, 2.47, 19.52], [1.49, 3.91, 19.52], [1.49, 1.13, 21.59], [2.99, 2.57, 21.59], [1.49, 4.01, 21.59], [2.99, 5.45, 21.59], [2.99, 2.67, 23.66], [1.49, 4.12, 23.66], [2.99, 5.56, 23.66], [1.49, 1.23, 23.66], [1.49, 4.22, 25.74], [2.99, 5.66, 25.74], [1.49, 1.34, 25.74], [2.99, 2.78, 25.74], [0.0, 0.0, 27.81], [1.49, 1.44, 27.81], [0.0, 2.88, 27.81], [1.49, 4.32, 27.81], [2.99, 7.6, 7.09], [1.49, 9.05, 7.09], [2.99, 10.49, 7.09], [1.49, 6.16, 7.09], [1.49, 9.15, 9.16], [2.99, 10.59, 9.16], [1.49, 6.27, 9.16], [2.99, 7.71, 9.16], [2.99, 10.7, 11.23], [1.49, 6.37, 11.23], [2.99, 7.81, 11.23], [1.49, 9.25, 11.23], [1.49, 6.48, 13.3], [2.99, 7.92, 13.3], [1.49, 9.36, 13.3], [2.99, 10.8, 13.3], [2.99, 8.02, 15.38], [1.49, 9.46, 15.38], [2.99, 10.9, 15.38], [1.49, 6.58, 15.38], [1.49, 9.57, 17.45], [2.99, 11.01, 17.45], [1.49, 6.68, 17.45], [2.99, 8.13, 17.45], [2.99, 11.11, 19.52], [1.49, 6.79, 19.52], [2.99, 8.23, 19.52], [1.49, 9.67, 19.52], [1.49, 6.89, 21.59], [2.99, 8.34, 21.59], [1.49, 9.78, 21.59], [2.99, 11.22, 21.59], [2.99, 8.44, 23.66], [1.49, 9.88, 23.66], [2.99, 11.32, 23.66], [1.49, 7.0, 23.66], [1.49, 9.99, 25.74], [2.99, 11.43, 25.74], [1.49, 7.1, 25.74], [2.99, 8.54, 25.74], [0.0, 5.77, 27.81], [1.49, 7.21, 27.81], [0.0, 8.65, 27.81], [1.49, 10.09, 27.81], [2.99, 13.37, 7.09], [1.49, 14.81, 7.09], [2.99, 16.25, 7.09], [1.49, 11.93, 7.09], [1.49, 14.92, 9.16], [2.99, 16.36, 9.16], [1.49, 12.03, 9.16], [2.99, 13.47, 9.16], [2.99, 16.46, 11.23], [1.49, 12.14, 11.23], [2.99, 13.58, 11.23], [1.49, 15.02, 11.23], [1.49, 12.24, 13.3], [2.99, 13.68, 13.3], [1.49, 15.12, 13.3], [2.99, 16.57, 13.3], [2.99, 13.79, 15.38], [1.49, 15.23, 15.38], [2.99, 16.67, 15.38], [1.49, 12.35, 15.38], [1.49, 15.33, 17.45], [2.99, 16.77, 17.45], [1.49, 12.45, 17.45], [2.99, 13.89, 17.45], [2.99, 16.88, 19.52], [1.49, 12.55, 19.52], [2.99, 14.0, 19.52], [1.49, 15.44, 19.52], [1.49, 12.66, 21.59], [2.99, 14.1, 21.59], [1.49, 15.54, 21.59], [2.99, 16.98, 21.59], [2.99, 14.2, 23.66], [1.49, 15.65, 23.66], [2.99, 17.09, 23.66], [1.49, 12.76, 23.66], [1.49, 15.75, 25.74], [2.99, 17.19, 25.74], [1.49, 12.87, 25.74], [2.99, 14.31, 25.74], [0.0, 11.53, 27.81], [1.49, 12.97, 27.81], [0.0, 14.41, 27.81], [1.49, 15.86, 27.81], [2.65, 12.02, 43.31], [1.16, 11.23, 41.98], [2.65, 12.02, 40.53], [1.08, 11.26, 38.17], [2.58, 12.05, 36.79], [1.08, 11.26, 35.4], [2.65, 12.07, 33.11], [1.16, 11.32, 31.71], [2.7, 12.02, 30.36], [0.95, 14.49, 43.31], [2.44, 13.7, 41.98], [0.94, 14.49, 40.53], [2.36, 13.73, 38.17], [0.87, 14.52, 36.79], [2.36, 13.73, 35.4], [1.01, 14.51, 33.08], [2.47, 13.75, 31.69], [0.87, 14.57, 30.32], [2.23, 16.96, 43.31], [0.73, 16.17, 41.98], [2.22, 16.96, 40.53], [0.65, 16.2, 38.17], [2.15, 16.99, 36.79], [0.65, 16.2, 35.4], [2.22, 16.97, 33.11], [0.69, 16.19, 31.72], [2.24, 17.02, 30.35], [0.52, 2.14, 43.31], [2.01, 1.34, 41.98], [0.52, 2.13, 40.53], [1.93, 1.38, 38.17], [0.44, 2.17, 36.79], [1.93, 1.38, 35.4], [0.6, 2.12, 33.08], [2.08, 1.36, 31.71], [0.49, 2.18, 30.29], [1.8, 4.61, 43.31], [0.3, 3.82, 41.98], [1.79, 4.61, 40.53], [0.22, 3.85, 38.17], [1.72, 4.64, 36.79], [0.22, 3.85, 35.4], [1.8, 4.64, 32.9], [0.28, 3.77, 31.64], [1.78, 4.56, 30.11], [0.1, 7.08, 43.31], [1.58, 6.29, 41.98], [0.09, 7.08, 40.53], [1.5, 6.32, 38.17], [0.02, 7.11, 36.79], [1.5, 6.32, 35.4], [0.14, 7.13, 33.04], [1.64, 6.35, 31.62], [0.13, 7.01, 30.25], [1.37, 9.55, 43.31], [2.86, 8.76, 41.98], [1.37, 9.55, 40.53], [2.78, 8.79, 38.17], [1.3, 9.58, 36.79], [2.78, 8.79, 35.4], [1.45, 9.57, 32.88], [2.92, 8.77, 31.54], [1.37, 9.61, 30.1]], "relaxed_positions_A": [[2.99, 1.84, 7.09], [1.49, 3.28, 7.09], [2.99, 4.72, 7.09], [1.49, 0.4, 7.09], [1.49, 3.38, 9.16], [2.99, 4.83, 9.16], [1.49, 0.5, 9.16], [2.99, 1.94, 9.16], [2.99, 4.93, 11.23], [1.49, 0.61, 11.23], [2.99, 2.05, 11.23], [1.49, 3.49, 11.23], [1.49, 0.71, 13.3], [2.99, 2.15, 13.3], [1.49, 3.59, 13.3], [2.99, 5.03, 13.3], [2.99, 2.26, 15.38], [1.49, 3.7, 15.38], [2.99, 5.14, 15.38], [1.49, 0.82, 15.38], [1.49, 3.8, 17.45], [2.99, 5.24, 17.45], [1.49, 0.92, 17.45], [2.99, 2.36, 17.45], [2.99, 5.35, 19.52], [1.49, 1.02, 19.52], [2.99, 2.47, 19.52], [1.49, 3.91, 19.52], [1.49, 1.13, 21.59], [2.99, 2.57, 21.59], [1.49, 4.01, 21.59], [2.99, 5.45, 21.59], [2.99, 2.66, 23.67], [1.5, 4.12, 23.69], [2.99, 5.56, 23.66], [1.49, 1.24, 23.62], [1.51, 4.23, 25.73], [3.0, 5.65, 25.75], [1.49, 1.33, 25.72], [2.99, 2.8, 25.74], [-0.01, 0.0, 27.79], [1.5, 1.45, 27.7], [0.02, 2.83, 27.8], [1.52, 4.35, 27.95], [2.99, 7.6, 7.09], [1.49, 9.05, 7.09], [2.99, 10.49, 7.09], [1.49, 6.16, 7.09], [1.49, 9.15, 9.16], [2.99, 10.59, 9.16], [1.49, 6.27, 9.16], [2.99, 7.71, 9.16], [2.99, 10.7, 11.23], [1.49, 6.37, 11.23], [2.99, 7.81, 11.23], [1.49, 9.25, 11.23], [1.49, 6.48, 13.3], [2.99, 7.92, 13.3], [1.49, 9.36, 13.3], [2.99, 10.8, 13.3], [2.99, 8.02, 15.38], [1.49, 9.46, 15.38], [2.99, 10.9, 15.38], [1.49, 6.58, 15.38], [1.49, 9.57, 17.45], [2.99, 11.01, 17.45], [1.49, 6.68, 17.45], [2.99, 8.13, 17.45], [2.99, 11.11, 19.52], [1.49, 6.79, 19.52], [2.99, 8.23, 19.52], [1.49, 9.67, 19.52], [1.49, 6.89, 21.59], [2.99, 8.34, 21.59], [1.49, 9.78, 21.59], [2.99, 11.22, 21.59], [2.99, 8.44, 23.66], [1.49, 9.87, 23.69], [2.98, 11.33, 23.67], [1.5, 7.0, 23.62], [1.49, 9.99, 25.74], [2.98, 11.41, 25.75], [1.5, 7.1, 25.71], [2.99, 8.55, 25.75], [0.02, 5.82, 27.77], [1.5, 7.2, 27.69], [-0.0, 8.6, 27.78], [1.49, 10.04, 27.95], [2.99, 13.37, 7.09], [1.49, 14.81, 7.09], [2.99, 16.25, 7.09], [1.49, 11.93, 7.09], [1.49, 14.92, 9.16], [2.99, 16.36, 9.16], [1.49, 12.03, 9.16], [2.99, 13.47, 9.16], [2.99, 16.46, 11.23], [1.49, 12.14, 11.23], [2.99, 13.58, 11.23], [1.49, 15.02, 11.23], [1.49, 12.24, 13.3], [2.99, 13.68, 13.3], [1.49, 15.12, 13.3], [2.99, 16.57, 13.3], [2.99, 13.79, 15.38], [1.49, 15.23, 15.38], [2.99, 16.67, 15.38], [1.49, 12.35, 15.38], [1.49, 15.33, 17.45], [2.99, 16.77, 17.45], [1.49, 12.45, 17.45], [2.99, 13.89, 17.45], [2.99, 16.88, 19.52], [1.49, 12.55, 19.52], [2.99, 14.0, 19.52], [1.49, 15.44, 19.52], [1.49, 12.66, 21.59], [2.99, 14.1, 21.59], [1.49, 15.54, 21.59], [2.99, 16.98, 21.59], [2.99, 14.2, 23.66], [1.49, 15.64, 23.63], [2.99, 17.08, 23.66], [1.49, 12.76, 23.63], [1.49, 15.75, 25.72], [2.99, 17.2, 25.71], [1.49, 12.87, 25.73], [2.98, 14.31, 25.72], [-0.01, 11.61, 27.81], [1.49, 12.98, 27.71], [0.01, 14.43, 27.79], [1.49, 15.87, 27.71], [2.64, 12.02, 43.33], [1.14, 11.23, 42.0], [2.63, 12.02, 40.55], [1.06, 11.26, 38.19], [2.56, 12.05, 36.8], [1.06, 11.26, 35.42], [2.68, 12.08, 33.13], [1.2, 11.32, 31.75], [2.74, 12.05, 30.4], [0.93, 14.5, 43.33], [2.42, 13.7, 42.0], [0.93, 14.49, 40.55], [2.34, 13.73, 38.19], [0.85, 14.52, 36.8], [2.34, 13.73, 35.42], [0.99, 14.52, 33.08], [2.45, 13.76, 31.7], [0.87, 14.57, 30.32], [2.21, 16.97, 43.33], [0.71, 16.17, 42.0], [2.21, 16.96, 40.55], [0.63, 16.2, 38.19], [2.13, 16.99, 36.8], [0.63, 16.2, 35.42], [2.17, 16.99, 33.1], [0.68, 16.21, 31.72], [2.24, 17.0, 30.35], [0.51, 2.14, 43.33], [1.99, 1.35, 42.0], [0.5, 2.14, 40.55], [1.91, 1.38, 38.19], [0.43, 2.17, 36.8], [1.91, 1.38, 35.42], [0.5, 2.15, 33.09], [1.97, 1.37, 31.7], [0.42, 2.18, 30.33], [1.79, 4.61, 43.33], [0.29, 3.82, 42.0], [1.78, 4.61, 40.55], [0.21, 3.85, 38.19], [1.71, 4.64, 36.8], [0.21, 3.85, 35.42], [1.79, 4.64, 32.9], [0.26, 3.82, 31.64], [1.69, 4.58, 30.09], [0.08, 7.08, 43.33], [1.57, 6.29, 42.0], [0.07, 7.08, 40.55], [1.49, 6.32, 38.19], [0.0, 7.11, 36.8], [1.49, 6.32, 35.42], [0.13, 7.12, 33.07], [1.61, 6.34, 31.64], [0.11, 7.06, 30.31], [1.36, 9.55, 43.33], [2.85, 8.76, 42.0], [1.35, 9.55, 40.55], [2.77, 8.79, 38.19], [1.28, 9.58, 36.8], [2.77, 8.79, 35.42], [1.47, 9.55, 32.86], [2.94, 8.8, 31.52], [1.41, 9.68, 30.08]], "largest_force_eV_per_A": 0.037}, "notes_on_the_results": {"warnings": ["Alone, the slab of CrN has states deep in its gap, as a face that isn't fully reconstructed does. Its bare levels, the dipole and the work may therefore be far from a real surface's, and so may the line-up where the crystals hardly bond."]}, "run_times": ["structure search with the learned potential PET-MAD and D3 (195 atoms): 227 s on 16 vCPUs (AMD EPYC).", "r²SCAN+rVV10 potentials and edges of a bulk crystal in our DFT code (4 atoms): 5 s on 16 vCPUs (AMD EPYC).", "HSE06 band edges of a bulk crystal in our DFT code (4 atoms): 26 s on 16 vCPUs (Intel Xeon).", "r²SCAN+rVV10 relaxation of a slab in our DFT code (195 atoms): 1,980 s on 60 vCPUs (AMD EPYC).", "r²SCAN+rVV10 single point of a slab in our DFT code, 2 runs (132 to 195 atoms): 80 to 558 s each on 60 vCPUs (AMD EPYC, Intel Xeon).", "r²SCAN+rVV10 relaxation of a slab in our DFT code, 2 runs (63 to 132 atoms): 72 to 334 s each on 16 vCPUs (AMD EPYC).", "r²SCAN+rVV10 single point of a slab in our DFT code (63 atoms): 60 s on 16 vCPUs (AMD EPYC)."]}